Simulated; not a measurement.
{"formula": "Nb2V3Ir", "space_group": "P6_3/mmc", "property": "plasma frequency and Fermi velocity", "method": {"name": "r²SCAN", "program": "The DFT code and BoltzTraP2 26.3.1", "known_error": "In our tests on 28 metals, its plasma frequencies missed the measured ones by 13% in the median and were mostly too high, most of all in the magnets Fe and FeSn, at 1.7 and 2.6 times the measured."}, "notes": ["BoltzTraP2 interpolated the bands from 1524 irreducible k-points. The sums over the Fermi surface are at 300 K, without spin–orbit coupling. The plasma frequency is Drude's, unscreened. All electrons are taken to have one mean free path λ, which isn't calculated. Correlations that make electrons heavier are left out."], "values": {"plasma_frequency_eV": 3.0, "rms_fermi_velocity_1e5_m_per_s": 2.39, "resistivity_times_mean_free_path_1e-16_ohm_m2": 14.4, "lowest_plasma_frequency_eV": 2.38, "highest_plasma_frequency_eV": 3.96, "resistivity_times_mean_free_path_along_best_axis_1e-16_ohm_m2": 8.79, "resistivity_times_mean_free_path_along_worst_axis_1e-16_ohm_m2": 21.0}, "structure": {"cell": {"a": 5.01, "c": 8.39}, "sites": [["Nb", "4f", "1/3", "2/3", 0.0559], ["V", "6h", 0.8285, 0.657, 0.25], ["Ir", "2a", 0, 0, 0]], "relaxed_in": "r²SCAN", "starting_structure": "a guess, made by putting other elements into another crystal's structure, and relaxing or resizing it with learned potentials"}, "ground_state": {"method": "r²SCAN", "program": "dft", "energy_above_hull_meV_per_atom": 27, "magnetic_order": "none"}, "notes_on_the_results": {"notes": ["The plasma frequency is 2.38 eV in the ab plane and 3.96 along c, with a root mean square of 3.00. On their own k-mesh, these sums have 0.91 states per eV and atom at the Fermi level.", "The resistivity times λ is 21.0 × 10⁻¹⁶ Ω m² in the ab plane and 8.79 along c, with a harmonic mean of 14.4."]}, "run_times": {"this_property": ["r²SCAN single point with band energies (12 atoms, 320 k-points, bands at 48 k-points): 16 s on 4 vCPUs (AMD EPYC).", "r²SCAN single point with band energies, 9 runs (12 atoms, 320 k-points): from 9 s (bands at 105 k-points) to 28 s (bands at 762 k-points) on 16 vCPUs (AMD EPYC), summing to 3.0 min.", "BoltzTraP2, band interpolation and Boltzmann transport, 5 runs (12 atoms, 8 bands): from 4 s (48 irreducible k-points) to 28 s (1,524 irreducible k-points) on 4 vCPUs (AMD EPYC), summing to 53 s.", "Together these used 52 vCPU-minutes."]}}